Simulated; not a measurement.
{"formula": "ScNi2Sb2", "space_group": "P4/nmm", "property": "orbital make-up of the electronic states", "method": {"name": "r²SCAN, with Löwdin's projections of the states", "program": "our DFT code", "known_error": "In our tests on 61 crystals, our DFT code and VASP agreed within 0.05 eV on a centre and 1 point on a share nine times in ten, but another choice of orbitals often changes a share by 10 to 60% of itself, and typically moves a centre by 0.1 eV, or by 0.3 for an early metal's d and 0.7 for a metal's p."}, "notes": ["Our DFT code projects the states on free atoms' orbitals, made orthogonal by Löwdin's method, and our own script averages over energy, so counts and shares are approximate.", "A shell's centre is the mean energy of the middle 80% of its filled states, over all its element's atoms, and its marks are the means around their 10% and 90% points. Its count includes its share of the bonds, so a formally empty shell has one too.", "Energies are from the Fermi level, and states are counted down to −12 eV, or −17 for Sc 3d, Sb 5s and Sb 5p. A shell may have gaps between its marks, so its centre is a mean and needn't be a level. Weight in a distant band can pull a mark far out, and the centre too.", "Densities of states are of both spins, and are converged to about 5%, except beside narrow peaks and in dips. Those at the Fermi level are averaged over about 0.1 eV, so beside a steep edge they take in its tail.", "The rest of the states lies in shells that aren't named, such as most elements' outer s, or in no orbital, as between the atoms. Most metals' empty p shells aren't projected on, so their neighbours' counts and shares take in part of that weight.", "The d shell of Sc is wide enough to take in part of the neighbours' states, so its weight in the filled states and at the Fermi level can be too high.", "These states are calculated without spin–orbit coupling, which would split Sb 5p."], "caution": "The crystal's structure or ground state is in some doubt; see the notes after the results.", "structure": {"origin_choice": 2, "cell": {"a": 4.243, "c": 10.39}, "sites": [["Sc", "2c", 0.25, 0.25, 0.1975], ["Ni", "2a", 0.75, 0.25, 0], ["Ni", "2c", 0.25, 0.25, 0.6339], ["Sb", "2b", 0.75, 0.25, 0.5], ["Sb", "2c", 0.25, 0.25, 0.8679]], "relaxed_in": "r²SCAN", "starting_structure": "a guess, made by putting other elements into a known structure and scaling its cell"}, "values": {"filled_shells": {"Sc 3d": {"electrons_per_atom": 1.9, "centre_eV": -2.1, "lower_mark_eV": -6.1, "upper_mark_eV": -0.4}, "Ni 3d": {"electrons_per_atom": 9.0, "centre_eV": -2.12, "lower_mark_eV": -3.7, "upper_mark_eV": -1.0}, "Sb 5s": {"electrons_per_atom": 1.6, "centre_eV": -10.33, "lower_mark_eV": -12.4, "upper_mark_eV": -4.9}, "Sb 5p": {"electrons_per_atom": 3.7, "centre_eV": -4.21, "lower_mark_eV": -7.0, "upper_mark_eV": -1.2}}, "states_at_the_fermi_level_per_eV_per_atom": 0.48, "mean_states_per_eV_per_atom_in_ranges_from_the_fermi_level": {"−1.5 to 0 eV": 0.76, "−0.3 to 0 eV": 0.51, "0 to 0.3 eV": 0.44, "0 to 1.5 eV": 0.7}, "shares_at_the_fermi_level_percent": {"Ni 3d": 42, "Sb 5p": 24, "Sc 3d": 23, "Sb 5s": 4, "the rest": 7}, "states_at_the_fermi_level_per_eV_per_atom_of_its_element": {"Sc 3d": 0.55, "Ni 3d": 0.5, "Sb 5s": 0.05, "Sb 5p": 0.29}}, "ground_state": {"method": "r²SCAN", "program": "our DFT code", "energy_above_hull_meV_per_atom": 281, "magnetic_order": "none"}, "notes_on_the_results": {"notes": ["Within 1.5 eV of the Fermi level the density of states, per eV and atom and averaged over about 0.1 eV, is highest (1.56) at +1.20 eV. Within 1.5 eV of the Fermi level it is lowest (0.14) at +0.55 eV.", "The remaining notes are on the crystal's structure and ground state.", "The crystal's relaxation moved far from the starting structure."]}, "run_times": {"this_property": ["Our DFT code, r²SCAN single point with density of states (10 atoms, 324 k-points, 1,792-point k-mesh for the density of states): 26 s on 16 vCPUs (Intel Xeon)."]}}